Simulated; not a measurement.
{"property": "migration barrier, by several methods", "host": "Ge", "host_structure": "diamond-cubic", "defect": "interstitial F", "charge": -1, "unpaired_electrons": 0, "definition": "The highest point of the lowest path that was found on which the guest can travel without end in at least one direction, counted from the defect's lowest form (a form is a relaxed local minimum), at a fixed charge and spin. As for diffusion in equilibrium, the path needn't pass through that form, though a guest that starts there has to get out of it first. The guest may take a host atom's site while that atom stays beside it (within 3.3 Å for the lowest form, unless the path has a lower one, and about 4.7 Å on the way, or 0.3 Å more in the larger cell). It leaves out the energy to form the defect, and any trapping at others. That path is r²SCAN's, for travel in all three dimensions. A rough first look in r²SCAN tried the charges +1 and −1. This one was taken as the lowest of those over part of the gap. It needn't be the stable one at a given Fermi level.", "in_every_method": "The structures are r²SCAN's, in fixed supercells on the host's r²SCAN lattice, and the other methods' values are at those. A method shares the doubts of those that it builds on. There is no zero-point, thermal or spin–orbit term, and the two functionals have no added dispersion term. The values are for supercells with no spin polarisation, and a state with opposite moments on two parts of the defect can be lower. A charged cell has a uniform background, and no correction, which would nearly cancel in a barrier.", "check_against_measurements": "The measured barriers were of guests and vacancies, mostly in silicon, all under 2.1 eV, and none of a halogen. RPA+ and CCSD(T) came no nearer than r²SCAN. The search can miss a lower form or path, which no later method would mend, and a measured barrier can include trapping or be along a harder direction.", "methods": [{"method": "r²SCAN", "program": "dft", "how": "Plane-wave PAW DFT, on the host's r²SCAN lattice, with the supercell fixed and all atoms free. Forms were relaxed from many starts and joined by climbing-image elastic bands, in r²SCAN at 420 eV, in 64 sites with 2×2×2 k-points. The search then went on from its low forms and hops in 216 sites with one mean-value k-point. In all it took 30 relaxations and 9 bands in r²SCAN. r²SCAN's barrier is from single points on the deciding structures, at 520 eV with 2×2×2 k-points. Those runs were made earlier, and aren't among the times below.", "known_error": "It missed 20 measured barriers in covalent semiconductors by 0.11 eV on average (at worst 0.75 too low).", "barrier_eV": 0.66}, {"method": "HSE06", "program": "dft", "how": "r²SCAN's value, plus the change from r²SCAN to HSE06 in self-consistent single points, in 64 sites at 520 eV with 2×2×2 k-points.", "known_error": "It missed 20 measured barriers in covalent semiconductors by 0.14 eV on average (at worst 0.76 too low).", "barrier_eV": 0.66}, {"method": "RPA+ on r²SCAN's orbitals", "program": "dft", "how": "r²SCAN's value, plus the change from r²SCAN to exact exchange with random-phase correlation and a local short-range correction, evaluated once on r²SCAN's orbitals. That is for the whole cell of 64 sites at 500 eV, without the cores' correlation, at the one k-point (½, ½, 0).", "known_error": "It missed 19 measured barriers in covalent semiconductors by 0.11 eV on average (at worst 0.78 too low). Another k-point moved its change by up to 0.24 eV in a test with a small gap, and by 0.03 or less in four others.", "barrier_eV": 0.67, "each_run_with_its_scf": ["36.1 minutes on 32 vCPUs, with 25 GiB", "34.5 minutes on 32 vCPUs, with 26 GiB"]}, {"method": "RPA+ on HSE06's orbitals", "program": "dft", "how": "HSE06's value, plus the change from HSE06 to exact exchange with random-phase correlation and a local short-range correction, evaluated once on HSE06's orbitals. That is for the whole cell of 64 sites at 500 eV, without the cores' correlation, at the one k-point (½, ½, 0).", "known_error": "It missed 20 measured barriers in covalent semiconductors by 0.11 eV on average (at worst 0.77 too low). Other k-points moved its change by up to 0.05 eV in five hops in Si and Ge.", "barrier_eV": 0.68, "each_run_with_its_scf": ["45.2 minutes on 32 vCPUs, with 33 GiB", "41.1 minutes on 32 vCPUs, with 33 GiB"]}, {"method": "CCSD(T) embedded in RPA+", "program": "dft", "how": "The value in RPA+ on HSE06's orbitals, plus the change when coupled cluster with singles, doubles and perturbative triples replaces it for a region around the defect, in the same cell and at the same k-point. It keeps about 8 to 11 virtual natural orbitals for each occupied one, with an MP2 correction for more. The rest of the crystal stays in RPA+.", "known_error": "It missed 20 measured barriers in covalent semiconductors by 0.11 eV on average (at worst 0.73 too low). A larger region or more virtual orbitals moved it by up to 0.03 eV in five simple closed-shell hops.", "why_null": "It wasn't run, since a region of whole shells, with all the nearest neighbours of the atoms that change, would have over about 48 occupied orbitals, the limit that was set for these machines' memory.", "barrier_eV": null}], "structures": {"about": "r²SCAN's places in the smaller cell, in Å, of the atoms near the change, at the minimum and then at the saddle, where like atoms are paired by nearness. The saddle needn't lie beside the minimum, so the arrows needn't show a single hop, and an atom's periodic image may be nearer to the guest than the place that is shown.", "unit_cell_ang": [[5.675, 0.0, 0.0], [0.0, 5.675, 0.0], [0.0, 0.0, 5.675]], "supercell_ang": [[0.0, -11.35, 0.0], [-11.35, 0.0, 0.0], [0.0, 0.0, -11.35]], "atoms": ["F 0.00 0.00 0.00 → -0.70 0.71 0.71", "Ge 0.01 0.00 2.86 → 0.05 -0.04 2.87", "Ge -1.39 1.39 -1.40 → -1.45 1.46 -1.45", "Ge 0.01 2.86 0.00 → 0.05 2.86 -0.04", "Ge 1.41 1.40 1.40 → 1.46 1.46 1.46", "Ge -2.86 0.00 0.00 → -2.86 -0.05 -0.04", "Ge -1.40 -1.40 1.40 → -1.45 -1.45 1.46", "Ge 1.41 -1.41 -1.40 → 1.39 -1.39 -1.38", "Ge 0.01 0.00 -2.86 → -0.02 0.02 -2.83", "Ge 0.01 -2.86 0.00 → -0.02 -2.83 0.03", "Ge 2.87 0.00 0.00 → 2.84 0.02 0.03"]}, "run_times": ["r²SCAN single point, in the DFT code, 2 runs (65 atoms): 33 to 35 s each on 16 vCPUs (AMD EPYC).", "HSE06 single point, in the DFT code, 2 runs (65 atoms): 194 to 201 s each on 16 vCPUs (AMD EPYC).", "RPA+ single point on r²SCAN's orbitals, in the DFT code, 2 runs (65 atoms): 2,072 to 2,166 s each on 32 vCPUs (AMD EPYC).", "RPA+ single point on HSE06's orbitals, in the DFT code, 2 runs (65 atoms): 2,468 to 2,716 s each on 32 vCPUs (AMD EPYC)."]}